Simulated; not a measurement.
{"formula": "Sr6TiRu2O12", "space_group": "C2/m", "property": "orbital make-up of the electronic states", "method": {"name": "r²SCAN, with Löwdin's projections of the states", "program": "our DFT code", "known_error": "In our tests on 61 crystals, our DFT code and VASP agreed within 0.05 eV on a centre and 1 point on a share nine times in ten, but another choice of orbitals often changes a share by 10 to 60% of itself, and typically moves a centre by 0.1 eV, or by 0.3 for an early metal's d and 0.7 for a metal's p."}, "notes": ["Our DFT code projects the states on free atoms' orbitals, made orthogonal by Löwdin's method, and our own script averages over energy, so counts and shares are approximate.", "A shell's centre is the mean energy of the middle 80% of its filled states, over all its element's atoms, and its marks are the means around their 10% and 90% points. Its count includes its share of the bonds, so a formally empty shell has one too.", "What a shell has below the lowest energy that is counted, as in the 2s bands of N, O and F, is left out, so its count can be short.", "Energies are from the valence-band top, and states are counted down to −12 eV. A shell may have gaps between its marks, so its centre is a mean and needn't be a level. Weight in a distant band can pull a mark far out, and the centre too.", "The shares of the highest filled and the lowest empty state are means over any states that are degenerate with them. Those within 0.3 eV can differ, since a flatter band nearby can outweigh that state.", "The rest of the states lies in shells that aren't named, such as most elements' outer s, or in no orbital, as between the atoms. Most metals' empty p shells aren't projected on, so their neighbours' counts and shares take in part of that weight.", "The empty d shell of Sr is projected on for the shares, and not for the counts.", "The d shell of Sr is wide enough to take in part of the neighbours' states, so its weight in the filled states can be too high.", "The remaining notes are on the crystal's structure and ground state.", "r²SCAN can choose the wrong magnetic order, or give one to a crystal that really has none."], "caution": "The crystal's structure or ground state is in some doubt; see the notes after the results.", "structure": {"cell": {"a": 16.484, "b": 5.491, "c": 6.904, "beta": 113.44}, "sites": [["Sr", "4i", 0.1177, 0, 0.707], ["Sr", "4i", 0.2154, 0, 0.2919], ["Sr", "4i", 0.4517, 0, 0.7088], ["Ti", "2a", 0, 0, 0], ["Ru", "4i", 0.333, 0, 0.9999], ["O", "4e", 0.25, 0.25, 0], ["O", "4i", 0.0525, 0, 0.3161], ["O", "4i", 0.2804, 0, 0.676], ["O", "4i", 0.3885, 0, 0.3234], ["O", "8j", 0.0829, 0.2486, 0.0002]], "relaxed_in": "r²SCAN", "starting_structure": "a guess, made by putting other elements into another crystal's structure, and relaxing or resizing it with learned potentials"}, "values": {"filled_shells": {"Ti 3d": {"electrons_per_atom": 2.0, "centre_eV": -4.71, "lower_mark_eV": -6.6, "upper_mark_eV": -2.7}, "Ru 4d": {"electrons_per_atom": 5.9, "centre_eV": -3.99, "lower_mark_eV": -7.1, "upper_mark_eV": -0.4}, "O 2p": {"electrons_per_atom": 5.1, "centre_eV": -3.69, "lower_mark_eV": -6.2, "upper_mark_eV": -2.0}}, "shares_within_0.3_eV_of_the_valence_band_top_percent": {"Ru 4d": 62, "O 2p": 31, "Sr 4d": 4, "Ti 3d": 1, "the rest": 2}, "shares_within_0.3_eV_of_the_conduction_band_bottom_percent": {"Ru 4d": 64, "O 2p": 29, "Ti 3d": 3, "Sr 4d": 2, "the rest": 2}, "shares_of_the_highest_filled_state_percent": {"Ru 4d": 61, "O 2p": 34, "Sr 4d": 2, "Ti 3d": 1, "the rest": 1}, "shares_of_the_lowest_empty_state_percent": {"Ru 4d": 64, "O 2p": 26, "Ti 3d": 6, "Sr 4d": 2, "the rest": 2}}, "ground_state": {"method": "r²SCAN", "program": "our DFT code", "energy_above_hull_meV_per_atom": 0, "magnetic_order": "antiferromagnetic"}, "notes_on_the_results": {"notes": ["The remaining notes are on the crystal's structure and ground state.", "In its magnetic order, a distortion strains the crystal by up to 0.2% and shifts atoms by up to 0.04 Å, which is averaged out in the structure that is given.", "Without a U, the gap in r²SCAN of a compound with moments on an open d shell can be several times too narrow.", "The ground state leaves out spin–orbit coupling, which is strong on Ru, and can change or remove the moments, and with them the order and any gap."]}, "run_times": {"this_property": ["Our DFT code, r²SCAN single point with density of states, 2 runs (84 atoms, 45 k-points, 216-point k-mesh for the density of states, spin-polarised): 15 to 21 min each on 16 vCPUs (AMD EPYC).", "Of these, the runs added for the analysis of the shells (methods run: r²SCAN) used 5.7 vCPU-hours.", "Of these, the runs added for the analysis of the band edges (methods run: r²SCAN) used 4.1 vCPU-hours.", "A calculation may also rest on runs that weren't added for it."]}}